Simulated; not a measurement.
{"series": "Fe clusters on α-cristobalite SiO₂(101) with 4.9 single silanols per nm²", "what_changes": "the number of atoms", "about": "These values are gathered from the members' own records, and the series may have further members that aren't given here. A pair of members is compared in the methods that have both. The methods disagree on it if two put it in opposite orders, each by more than any stated margin, and it's otherwise too close to tell if one is within that margin. Signs are counted likewise. A percentage is null where the mean size is within the margin. Agreement between methods doesn't show that they're right.", "quantities": [{"quantity": "heaped less flat, for the whole cluster (positive if flat is lower), in eV", "methods_and_checks": ["Slab DFT in our DFT code, on the lowest flat and heaped clusters that a search with learned potentials and DFT found. Each semilocal method relaxed those, and any hybrid's or VASP's values are single points. A positive binding is a gain. One that breaks or much stretches a bond of the slab counts as reacted, and is used only where no other was found, or where most clusters react. A cluster is heaped if an atom sits on top of others, or stands over 1.2 Å above one and clearly further from the slab, so an upright one counts. Any other is called flat, and can be tilted, puckered or even three-dimensional. Either may be a saddle. This method missed our own marks against measurements. In r²SCAN+rVV10, dimers' binding on metals had a median error of 47% (0.09 eV; always guessing the measured median gives 34%), too strong in 6 of 14, with the right sign in 10 of 11 changes over 0.1 eV. Lone atoms' binding, nearly all on metals, had a median error of 26% (0.53 eV; always guessing the measured median gives 15%), too strong in 21 of 26, with the right sign in 48 of 62 changes over 0.1 eV. Whether the flat cluster of six is the lower gave the observed wetting in 50 of 59 pairs, and wrongly said 'wets' in 9 and 'does not wet' in 0, while guessing that metals alone are wetted gets 50. No nitride, silica or passivated face was among these. The search can miss a form's lowest cluster, and the slab, its mesh or a sheet's cell can be too small. A search of twice the effort from another seed, on 25 random pairs whose surface mostly stays intact, ended over 0.1 eV lower for 8 of 129 structures and as much higher for 1 (by at most 1.2 eV, or 11% of that one's binding against free atoms). It found 6 forms that the first hadn't, and missed 3. With a denser mesh (and a metal one layer thicker) or a wider sheet, the binding per atom of 12 clusters of four against free atoms moved by at most 0.09 eV (2%). Heaped less flat moved by at most 0.11 eV (10% of its mean size), but for one case whose new search missed the lowest heap, by 2.0 eV."], "members": [{"member": "2 atoms", "note": "A reacted structure lies 2.0 eV lower in r²SCAN+rVV10. Its own record lists doubts.", "r²SCAN+rVV10": -0.23, "PBEsol": -0.21, "rev-vdW-DF2": -0.2, "HSE06+D3(BJ)": -0.25}, {"member": "3 atoms", "note": "A reacted structure lies 1.5 eV lower in r²SCAN+rVV10. Its own record lists doubts.", "r²SCAN+rVV10": -0.02, "PBEsol": -0.05, "rev-vdW-DF2": -0.03}, {"member": "4 atoms", "note": "A reacted structure lies 1.8 eV lower in r²SCAN+rVV10. Its own record lists doubts.", "r²SCAN+rVV10": -0.57, "PBEsol": -0.78, "rev-vdW-DF2": -0.68, "HSE06+D3(BJ)": -0.25}, {"member": "5 atoms", "note": "Its flat form's atoms differ in height by 1.0 Å, so that form isn't a level layer. A reacted structure lies 1.7 eV lower in r²SCAN+rVV10. Its own record lists doubts.", "r²SCAN+rVV10": -2.3, "PBEsol": -1.74}], "agreement": {"margin": 0.05, "all methods": {"on_each_member's_sign": {"agree": 3, "disagree": 0, "too_close_to_tell": 1}, "on_each_pair's_order": {"agree": 5, "disagree": 0, "too_close_to_tell": 1}}, "PBEsol against r²SCAN+rVV10": {"on_each_member's_sign": {"agree": 3, "disagree": 0, "too_close_to_tell": 1}, "on_each_pair's_order": {"agree": 6, "disagree": 0}, "mean_difference": 0.085, "mean_absolute_difference_as_percent_of_the_mean_size": 26.3, "mean_absolute_difference_in_changes_between_members_as_percent_of_their_mean_size": 32.9}, "rev-vdW-DF2 against r²SCAN+rVV10": {"on_each_member's_sign": {"agree": 2, "disagree": 0, "too_close_to_tell": 1}, "on_each_pair's_order": {"agree": 3, "disagree": 0}, "mean_difference": -0.03, "mean_absolute_difference_as_percent_of_the_mean_size": 18.3, "mean_absolute_difference_in_changes_between_members_as_percent_of_their_mean_size": 25.5}, "HSE06+D3(BJ) against r²SCAN+rVV10": {"on_each_member's_sign": {"agree": 2, "disagree": 0}, "on_each_pair's_order": {"agree": 0, "disagree": 0, "too_close_to_tell": 1}, "mean_difference": 0.15, "mean_absolute_difference_as_percent_of_the_mean_size": 42.5, "mean_absolute_difference_in_changes_between_members_as_percent_of_their_mean_size": 100.0}}}, {"quantity": "binding of the last atom, against a lone adatom, in eV", "methods_and_checks": ["Slab DFT in our DFT code, on the lowest flat and heaped clusters that a search with learned potentials and DFT found. Each semilocal method relaxed those, and any hybrid's or VASP's values are single points. A positive binding is a gain. One that breaks or much stretches a bond of the slab counts as reacted, and is used only where no other was found, or where most clusters react. A cluster is heaped if an atom sits on top of others, or stands over 1.2 Å above one and clearly further from the slab, so an upright one counts. Any other is called flat, and can be tilted, puckered or even three-dimensional. Either may be a saddle. This method missed our own marks against measurements. In r²SCAN+rVV10, dimers' binding on metals had a median error of 47% (0.09 eV; always guessing the measured median gives 34%), too strong in 6 of 14, with the right sign in 10 of 11 changes over 0.1 eV. Lone atoms' binding, nearly all on metals, had a median error of 26% (0.53 eV; always guessing the measured median gives 15%), too strong in 21 of 26, with the right sign in 48 of 62 changes over 0.1 eV. Whether the flat cluster of six is the lower gave the observed wetting in 50 of 59 pairs, and wrongly said 'wets' in 9 and 'does not wet' in 0, while guessing that metals alone are wetted gets 50. No nitride, silica or passivated face was among these. The search can miss a form's lowest cluster, and the slab, its mesh or a sheet's cell can be too small. A search of twice the effort from another seed, on 25 random pairs whose surface mostly stays intact, ended over 0.1 eV lower for 8 of 129 structures and as much higher for 1 (by at most 1.2 eV, or 11% of that one's binding against free atoms). It found 6 forms that the first hadn't, and missed 3. With a denser mesh (and a metal one layer thicker) or a wider sheet, the binding per atom of 12 clusters of four against free atoms moved by at most 0.09 eV (2%). Heaped less flat moved by at most 0.11 eV (10% of its mean size), but for one case whose new search missed the lowest heap, by 2.0 eV."], "members": [{"member": "2 atoms", "note": "A reacted structure lies 2.0 eV lower in r²SCAN+rVV10. Its own record lists doubts.", "r²SCAN+rVV10": 1.24, "PBEsol": 2.59, "rev-vdW-DF2": 2.19, "HSE06+D3(BJ)": 0.47}, {"member": "3 atoms", "note": "A reacted structure lies 1.5 eV lower in r²SCAN+rVV10. Its own record lists doubts.", "r²SCAN+rVV10": 1.99, "PBEsol": 2.39, "rev-vdW-DF2": 2.09}, {"member": "4 atoms", "note": "A reacted structure lies 1.8 eV lower in r²SCAN+rVV10. Its own record lists doubts.", "r²SCAN+rVV10": 2.33, "PBEsol": 3.4, "rev-vdW-DF2": 2.95}, {"member": "5 atoms", "note": "Its flat form's atoms differ in height by 1.0 Å, so that form isn't a level layer. A reacted structure lies 1.7 eV lower in r²SCAN+rVV10. Its own record lists doubts.", "r²SCAN+rVV10": 2.73, "PBEsol": 3.18, "rev-vdW-DF2": 2.8}, {"member": "6 atoms", "note": "A reacted structure lies 1.0 eV lower in r²SCAN+rVV10. Its own record lists doubts.", "r²SCAN+rVV10": 2.85, "PBEsol": 3.36, "rev-vdW-DF2": 2.95}], "agreement": {"margin": 0.05, "all methods": {"on_each_member's_sign": {"agree": 5, "disagree": 0}, "on_each_pair's_order": {"agree": 7, "disagree": 2, "too_close_to_tell": 1}}, "PBEsol against r²SCAN+rVV10": {"on_each_member's_sign": {"agree": 5, "disagree": 0}, "on_each_pair's_order": {"agree": 7, "disagree": 2, "too_close_to_tell": 1}, "mean_difference": 0.756, "mean_absolute_difference_as_percent_of_the_mean_size": 33.9, "mean_absolute_difference_in_changes_between_members_as_percent_of_their_mean_size": 63.6}, "rev-vdW-DF2 against r²SCAN+rVV10": {"on_each_member's_sign": {"agree": 5, "disagree": 0}, "on_each_pair's_order": {"agree": 7, "disagree": 2, "too_close_to_tell": 1}, "mean_difference": 0.368, "mean_absolute_difference_as_percent_of_the_mean_size": 16.5, "mean_absolute_difference_in_changes_between_members_as_percent_of_their_mean_size": 57.6}}}, {"quantity": "energy per atom over the bulk metal, in eV", "methods_and_checks": ["Slab DFT in our DFT code, on the lowest flat and heaped clusters that a search with learned potentials and DFT found. Each semilocal method relaxed those, and any hybrid's or VASP's values are single points. A positive binding is a gain. One that breaks or much stretches a bond of the slab counts as reacted, and is used only where no other was found, or where most clusters react. A cluster is heaped if an atom sits on top of others, or stands over 1.2 Å above one and clearly further from the slab, so an upright one counts. Any other is called flat, and can be tilted, puckered or even three-dimensional. Either may be a saddle. This method missed our own marks against measurements. In r²SCAN+rVV10, dimers' binding on metals had a median error of 47% (0.09 eV; always guessing the measured median gives 34%), too strong in 6 of 14, with the right sign in 10 of 11 changes over 0.1 eV. Lone atoms' binding, nearly all on metals, had a median error of 26% (0.53 eV; always guessing the measured median gives 15%), too strong in 21 of 26, with the right sign in 48 of 62 changes over 0.1 eV. Whether the flat cluster of six is the lower gave the observed wetting in 50 of 59 pairs, and wrongly said 'wets' in 9 and 'does not wet' in 0, while guessing that metals alone are wetted gets 50. No nitride, silica or passivated face was among these. The search can miss a form's lowest cluster, and the slab, its mesh or a sheet's cell can be too small. A search of twice the effort from another seed, on 25 random pairs whose surface mostly stays intact, ended over 0.1 eV lower for 8 of 129 structures and as much higher for 1 (by at most 1.2 eV, or 11% of that one's binding against free atoms). It found 6 forms that the first hadn't, and missed 3. With a denser mesh (and a metal one layer thicker) or a wider sheet, the binding per atom of 12 clusters of four against free atoms moved by at most 0.09 eV (2%). Heaped less flat moved by at most 0.11 eV (10% of its mean size), but for one case whose new search missed the lowest heap, by 2.0 eV."], "members": [{"member": "2 atoms", "note": "A reacted structure lies 2.0 eV lower in r²SCAN+rVV10. Its own record lists doubts.", "r²SCAN+rVV10": 3.45, "PBEsol": 3.59, "rev-vdW-DF2": 3.28}, {"member": "3 atoms", "note": "A reacted structure lies 1.5 eV lower in r²SCAN+rVV10. Its own record lists doubts.", "r²SCAN+rVV10": 3.0, "PBEsol": 3.23, "rev-vdW-DF2": 2.95}, {"member": "4 atoms", "note": "A reacted structure lies 1.8 eV lower in r²SCAN+rVV10. Its own record lists doubts.", "r²SCAN+rVV10": 2.68, "PBEsol": 2.79, "rev-vdW-DF2": 2.57}, {"member": "5 atoms", "note": "Its flat form's atoms differ in height by 1.0 Å, so that form isn't a level layer. A reacted structure lies 1.7 eV lower in r²SCAN+rVV10. Its own record lists doubts.", "r²SCAN+rVV10": 2.42, "PBEsol": 2.58, "rev-vdW-DF2": 2.37}, {"member": "6 atoms", "note": "A reacted structure lies 1.0 eV lower in r²SCAN+rVV10. Its own record lists doubts.", "r²SCAN+rVV10": 2.22, "PBEsol": 2.4, "rev-vdW-DF2": 2.21}], "agreement": {"margin": 0.04, "all methods": {"on_each_member's_sign": {"agree": 5, "disagree": 0}, "on_each_pair's_order": {"agree": 10, "disagree": 0}}, "PBEsol against r²SCAN+rVV10": {"on_each_member's_sign": {"agree": 5, "disagree": 0}, "on_each_pair's_order": {"agree": 10, "disagree": 0}, "mean_difference": 0.164, "mean_absolute_difference_as_percent_of_the_mean_size": 6.0, "mean_absolute_difference_in_changes_between_members_as_percent_of_their_mean_size": 9.2}, "rev-vdW-DF2 against r²SCAN+rVV10": {"on_each_member's_sign": {"agree": 5, "disagree": 0}, "on_each_pair's_order": {"agree": 10, "disagree": 0}, "mean_difference": -0.078, "mean_absolute_difference_as_percent_of_the_mean_size": 2.8, "mean_absolute_difference_in_changes_between_members_as_percent_of_their_mean_size": 12.5}}}]}